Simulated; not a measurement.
{"formula": "AgAl5Se8", "space_group": "C2", "property": "band gap", "method": {"name": "HSE06, without phonons or spin–orbit coupling, but for the values that name the coupling", "program": "dft", "known_error": "In our tests on 80 compounds of Cu or Ag, HSE06 missed the measured gap by 0.35 eV on average, and was usually too narrow."}, "structure": {"cell": {"a": 7.947, "b": 10.951, "c": 7.997, "beta": 90.53}, "sites": [["Ag", "2a", 0, 0, 0], ["Al", "2a", 0, 0.4781, 0], ["Al", "2b", 0, 0.01, 0.5], ["Al", "2b", 0, 0.492, 0.5], ["Al", "4c", 0.2365, 0.2435, 0.2487], ["Se", "4c", 0.0048, 0.6182, 0.7517], ["Se", "4c", 0.018, 0.1365, 0.7348], ["Se", "4c", 0.241, 0.3534, 0.9953], ["Se", "4c", 0.2431, 0.8702, 0.4977]], "relaxed_in": "r²SCAN", "starting_structure": "a guess, made by putting other elements into another crystal's structure, and relaxing or resizing it with learned potentials"}, "values": {"band_gap_eV": 2.19, "gap_type": "direct", "valence_top_at": "Γ", "conduction_bottom_at": "Γ", "least_direct_gap_eV": 2.19, "band_gap_with_spin_orbit_eV": 2.16}, "ground_state": {"method": "r²SCAN", "program": "dft", "energy_above_hull_meV_per_atom": 9, "band_gap_eV": 1.75, "magnetic_order": "none"}, "notes_on_the_results": {"notes": ["The gap with spin–orbit coupling is HSE06's, less the 0.03 eV that the coupling takes from the gap in r²SCAN on this structure."]}, "run_times": {"this_property": ["HSE06 single point with band energies (14 atoms, 30 k-points, bands at 4 k-points): 33 s on 16 vCPUs (AMD EPYC).", "r²SCAN+SOC single point with band energies (14 atoms, 30 k-points, with a search for the band edges over many further k-points): 64 s on 16 vCPUs (AMD EPYC).", "Together these used 26 vCPU-minutes.", "Of these, the runs added for a study of the band edges with spin–orbit coupling (methods run: r²SCAN+SOC) used 17 vCPU-minutes.", "A calculation may also rest on runs that weren't added for it."]}}